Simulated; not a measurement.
{"property": "segregation of a dopant, solute or vacancy to a planar fault", "host": "Ge", "host_structure": "diamond-cubic", "fault": "intrinsic stacking fault on (1 1 1)", "guest": "Sn on a site of Ge, neutral", "series": ["Guests on sites of Ge at the intrinsic stacking fault on (1 1 1) in diamond-cubic Ge"], "definition": "A segregation energy is that of the cell with the guest at a site, less that with it at the reference, 12.7 Å from the fault's middle. A negative one means that the fault binds the guest. The record is for this charge alone, which needn't be the stable one.", "method": "r²SCAN in VASP 6.6.1, with plane waves and PAW, in a fixed periodic cell of 192 sites, in which the faults lie 26 Å apart and the guest 13.9 Å from its images. The learned potential PET-MAD, which knows no charge, relaxed 20 starts, with the guest or its neighbours pushed off each site. r²SCAN relaxed every atom, from each ideal site, shaken and without symmetry. It took the PAW files Ge and Sn_d, and our own optimiser moved the atoms. Any Bader charges are critic2's, on VASP's grid, and any moments are within the PAW spheres. The plane waves had a cutoff of 350 eV, with Gaussian smearing of 0.01 eV, and energies are taken to zero width. The k-mesh was 2×2×1, shifted off Γ. Each final structure was run with and without spin, unless it had closed shells and a gap of over 0.4 eV, and the lower state kept. HSE06 and PBEsol repeated the main sites as single points on r²SCAN's structures, at 350 and 350 eV. The structures were scaled by 1.004 for PBEsol, which brings the pure host to that functional's own volume. HSE06 began from r²SCAN's spin, at the one k-point (¼, ¼, ¼) and with a coarser grid for the orbitals, and its energies add r²SCAN's change from those to its own mesh and grid. There is no spin–orbit coupling, and no vibration or temperature. Neighbours are listed out to 3.00 Å, or to 1.22 times the nearest one's distance if that is more. The clean fault's and the perfect crystal's values are from smaller cells, with their own meshes and cutoffs.", "known_errors": "No segregation energy has been checked against a measurement. Wider or longer cells moved ten guests' energies by 0.003 eV (3%) on average, and at most by 0.019. A search with about three times the starts, and harder shakes, changed one of 32 cases drawn at random by over 0.01 eV: an interstitial H, by 0.08. None of those guests had a lone pair. Any checks and tests that are quoted were made in another program, our DFT code, on like cells. On 33 cases in semiconductors, the two programs' segregation energies differed on average by 0.005 eV (2%) in r²SCAN and 0.004 (2%) in HSE06, and at most by 0.04 of 1.5 eV.", "segregation_energy_on_the_site_nearest_the_fault's_middle_eV": {"r2SCAN": -0.047, "HSE06": -0.043, "PBEsol": -0.041}, "agreement": "The methods agree on the sign. They span 0.006, or 14% of their mean size.", "sites": [{"height_ang": -0.41, "segregation_energy_eV": {"r2SCAN": -0.047, "HSE06": -0.043, "PBEsol": -0.041}, "r2SCAN": {"without_the_guest": {"stacking": "hexagonal", "neighbours_ang": "3 Ge at 2.462, 1 Ge at 2.476"}, "neighbours_ang": "3 Ge at 2.596, 1 Ge at 2.607", "move_off_the_site_ang": 0.01, "bader_charge_e": 0.3, "gap_on_a_mesh_that_misses_the_band_edges_eV": 0.86}}, {"height_ang": -2.89, "segregation_energy_eV": {"r2SCAN": -0.032, "HSE06": -0.029, "PBEsol": -0.027}, "r2SCAN": {"without_the_guest": {"stacking": "hexagonal", "neighbours_ang": "3 Ge at 2.460, 1 Ge at 2.476"}, "neighbours_ang": "3 Ge at 2.593, 1 Ge at 2.605", "move_off_the_site_ang": 0.0, "bader_charge_e": 0.3, "gap_on_a_mesh_that_misses_the_band_edges_eV": 0.86}}, {"height_ang": -3.71, "segregation_energy_eV": {"r2SCAN": -0.012}, "r2SCAN": {"without_the_guest": {"stacking": "cubic", "neighbours_ang": "4 Ge at 2.460"}, "neighbours_ang": "4 Ge at 2.592", "move_off_the_site_ang": 0.0, "bader_charge_e": 0.3, "gap_on_a_mesh_that_misses_the_band_edges_eV": 0.85}}, {"height_ang": -10.27, "segregation_energy_eV": {"r2SCAN": -0.001}, "r2SCAN": {"without_the_guest": {"stacking": "cubic", "neighbours_ang": "4 Ge at 2.459"}, "neighbours_ang": "4 Ge at 2.591", "move_off_the_site_ang": 0.0, "bader_charge_e": 0.3, "gap_on_a_mesh_that_misses_the_band_edges_eV": 0.87}}, {"height_ang": -12.73, "role": "the reference", "stands_at_eV": 0.0, "r2SCAN": {"without_the_guest": {"stacking": "cubic", "neighbours_ang": "4 Ge at 2.459"}, "neighbours_ang": "4 Ge at 2.591", "move_off_the_site_ang": 0.0, "bader_charge_e": 0.3, "gap_on_a_mesh_that_misses_the_band_edges_eV": 0.86}}], "change_in_the_fault's_energy_for_each_percent_of_those_sites_mJ_per_m2": {"about": "It's an estimate for dilute guests spread at random, with no segregation. One part sums the energies on the 6 atomic planes of Ge nearest the fault, and is uncertain by about 0.3, from the reference alone. The other is from the clean fault's energies in our DFT code under biaxial strains of ±2%, as each per cent changes the lattice by +0.157%, taken as alike along all axes.", "r2SCAN": -0.6, "its_parts": {"from_the_sites": -2.1, "from_the_lattice": 1.5}}, "relaxation_volume_at_the_reference_from_the_cell's_pressure_r2SCAN_ang3": 10.8, "clean_fault_r2SCAN": {"energy_mJ_per_m2": 77.3, "expansion_along_the_normal_ang": 0.038, "volume_for_each_site_ang3": 22.94}, "perfect_crystal_r2SCAN": {"space_group": "Fd-3m (227)", "unstrained_cell_to_which_the_indices_refer": {"a_ang": 5.68, "b_ang": 5.68, "c_ang": 5.68, "alpha": 90.0, "beta": 90.0, "gamma": 90.0}, "bulk_modulus_at_fixed_shape_and_sites_GPa": 73, "unstrained_gap_on_its_own_denser_mesh_eV": 0.37}, "structures_r2SCAN": {"about": "The atoms are those nearest the guest, in Å from it, with z along the fault's normal.", "cell_ang": [[12.049, -6.957, 0.0], [0.0, 13.913, 0.0], [0.0, 0.0, 26.272]], "at_a_height_of_-0.41_ang": ["Sn 0.000 0.000 0.000", "Ge 2.116 1.222 0.877", "Ge -0.001 -2.444 0.876", "Ge -2.117 1.221 0.877", "Ge -0.001 0.000 -2.607", "Ge -2.021 -3.513 0.009", "Ge 2.021 -3.513 0.010", "Ge -4.053 0.007 0.010", "Ge -2.031 3.507 0.010", "Ge 2.032 3.507 0.010", "Ge 4.054 0.006 0.010", "Ge 2.023 1.168 -3.327", "Ge -0.001 -2.338 -3.326", "Ge -2.026 1.169 -3.326", "Ge 2.028 1.171 3.337", "Ge 0.000 -2.342 3.338", "Ge -2.029 1.172 3.338", "Ge 0.001 0.001 4.114"], "at_the_reference": ["Sn 0.000 0.000 0.000", "Ge 2.114 1.221 -0.865", "Ge 0.000 -2.442 -0.865", "Ge -2.115 1.221 -0.865", "Ge 0.001 0.000 2.593", "Ge -2.022 -3.510 -0.004", "Ge 2.023 -3.510 -0.004", "Ge -4.051 0.005 -0.003", "Ge -2.029 3.507 -0.004", "Ge 2.029 3.507 -0.004", "Ge 4.052 0.004 -0.003", "Ge -2.024 -1.168 3.312", "Ge 2.026 -1.168 3.312", "Ge 0.001 2.339 3.311", "Ge 2.029 1.172 -3.310", "Ge -0.001 -2.343 -3.310", "Ge -2.030 1.173 -3.310"]}, "run_times": ["r²SCAN relaxation of the perfect crystal, in VASP (2 atoms): 169 s on 16 vCPUs (AMD EPYC).", "r²SCAN relaxation of a fault, with single points of it and of the perfect crystal, in VASP (16 atoms): 243 s on 32 vCPUs (AMD EPYC).", "a search of a guest's sites and forms on the learned potential PET-MAD (192 atoms): 84 s on 16 vCPUs (AMD EPYC).", "r²SCAN runs of the wide cell without a guest, in VASP, 2 runs (192 atoms): 605 to 1,916 s each on 32 vCPUs (AMD EPYC, Intel Xeon).", "r²SCAN relaxation and single point of a guest at one site, in VASP, 5 runs (192 atoms): 870 to 2,510 s each on 32 vCPUs (AMD EPYC, Intel Xeon).", "HSE06 single points on r²SCAN's structures, in VASP, 3 runs (192 atoms): 2,589 to 3,418 s each on 32 vCPUs (AMD EPYC).", "PBEsol search for the perfect crystal's volume, in VASP (2 atoms): 15 s on 16 vCPUs (AMD EPYC).", "PBEsol single points on r²SCAN's structures, in VASP, 3 runs (192 atoms): 222 to 425 s each on 32 vCPUs (AMD EPYC)."]}